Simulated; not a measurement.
{"series": "Wet etching by F⁻ with NH₄⁺, with 3 further water molecules: Si–CH₂SiH₃, with OH or F on the centre", "what_changes": "the number of F groups on the centre", "about": "These values are gathered from the members' own records, and the series may have further members that aren't given here. A pair of members is compared in the methods that have both. The methods disagree on it if two put it in opposite orders, each by more than any stated margin, and it's otherwise too close to tell if one is within that margin. Signs are counted likewise. A percentage is null where the mean size is within the margin. Agreement between methods doesn't show that they're right.", "quantities": [{"quantity": "the free-energy barrier at 25 °C, in kJ/mol, as the largest rise from the separate reactants, their complex or an intermediate", "methods_and_checks": ["Each cluster is a free molecule, whose name gives the bond that breaks after a dash, or as atoms 1 and 2 of its SMILES, and one step's rate isn't a film's etch rate. The functionals' values are def2-TZVPD single points by PySCF 2.15.1, in SMD water unless another continuum is named, on B3LYP-D4's structures, which a learned potential proposed, and with B3LYP-D4's vibrations. Any CCSD(T) is Psi4 1.11's DLPNO, with MP2's correction to the basis limit and ωB97M-V's solvation. The separate reactants are the cluster alone, and the etchant with its waters, each at 1 mol/L but for water, which is pure. Every method's barrier is along the path whose top is the lowest found by ωB97M-V, though it may start from a minimum beside that path, and every method's highest free energy is on that same path, which needn't be the lowest by the other methods. These calculations missed their check against measurements. ωB97M-V's barriers are 13 kJ/mol (17%) off on average for molecules in water, and order 49 of 53 clearly different pairs rightly, but its differences are about as far off as the measured ones are large. Against films' etch rates it's 27 kJ/mol (30%) off for Si, Ge and their compounds, and 44 (54%) too low for metals' oxides. It orders only 24 of 35 clear pairs of films rightly, and wrongly makes nitride faster than silica in dilute HF, and Ge slower than Si in H₂O₂.", "The etchant's parts start together, and the cost of bringing them together from a dilute bath is left out."], "members": [{"member": "Si(OH)₃–CH₂SiH₃", "note": "Associative. Its zero leaves out the coming together of F⁻ and NH₄⁺ from a dilute bath, whose free energy is −6 kJ/mol by ωB97M-V at 1 mol/L, from three waters round each.", "ωB97M-V": 148.9, "PBE0-D3(BJ)": 143.8, "r²SCAN-D4": 138.2, "LC-ωPBE-D3(BJ)": 167.6, "ωB97M-V in C-PCM": 139.3}, {"member": "Si(OH)₂F–CH₂SiH₃", "note": "Associative. Its zero leaves out the coming together of F⁻ and NH₄⁺ from a dilute bath, whose free energy is −6 kJ/mol by ωB97M-V at 1 mol/L, from three waters round each.", "ωB97M-V": 160.5, "PBE0-D3(BJ)": 153.8, "r²SCAN-D4": 149.6, "LC-ωPBE-D3(BJ)": 178.7, "ωB97M-V in C-PCM": 149.5}, {"member": "Si(OH)F₂–CH₂SiH₃", "note": "Associative. Its zero leaves out the coming together of F⁻ and NH₄⁺ from a dilute bath, whose free energy is −6 kJ/mol by ωB97M-V at 1 mol/L, from three waters round each.", "ωB97M-V": 147.6, "PBE0-D3(BJ)": 146.7, "r²SCAN-D4": 132.1, "LC-ωPBE-D3(BJ)": 155.8, "ωB97M-V in C-PCM": 141.6}, {"member": "SiF₃–CH₂SiH₃", "note": "Associative. Its zero leaves out the coming together of F⁻ and NH₄⁺ from a dilute bath, whose free energy is −6 kJ/mol by ωB97M-V at 1 mol/L, from three waters round each.", "ωB97M-V": 124.2, "PBE0-D3(BJ)": 124.6, "r²SCAN-D4": 109.5, "LC-ωPBE-D3(BJ)": 130.6, "ωB97M-V in C-PCM": 122.1}], "agreement": {"margin": 4.0, "all methods": {"on_each_member's_sign": {"agree": 4, "disagree": 0}, "on_each_pair's_order": {"agree": 5, "disagree": 0, "too_close_to_tell": 1}}, "PBE0-D3(BJ) against ωB97M-V": {"on_each_member's_sign": {"agree": 4, "disagree": 0}, "on_each_pair's_order": {"agree": 5, "disagree": 0, "too_close_to_tell": 1}, "mean_difference": -3.07, "mean_absolute_difference_as_percent_of_the_mean_size": 2.3, "mean_absolute_difference_in_changes_between_members_as_percent_of_their_mean_size": 23.1}, "r²SCAN-D4 against ωB97M-V": {"on_each_member's_sign": {"agree": 4, "disagree": 0}, "on_each_pair's_order": {"agree": 5, "disagree": 0, "too_close_to_tell": 1}, "mean_difference": -13.0, "mean_absolute_difference_as_percent_of_the_mean_size": 8.9, "mean_absolute_difference_in_changes_between_members_as_percent_of_their_mean_size": 16.5}, "LC-ωPBE-D3(BJ) against ωB97M-V": {"on_each_member's_sign": {"agree": 4, "disagree": 0}, "on_each_pair's_order": {"agree": 5, "disagree": 0, "too_close_to_tell": 1}, "mean_difference": 12.9, "mean_absolute_difference_as_percent_of_the_mean_size": 8.9, "mean_absolute_difference_in_changes_between_members_as_percent_of_their_mean_size": 42.6}, "ωB97M-V in C-PCM against ωB97M-V": {"on_each_member's_sign": {"agree": 4, "disagree": 0}, "on_each_pair's_order": {"agree": 5, "disagree": 0, "too_close_to_tell": 1}, "mean_difference": -7.18, "mean_absolute_difference_as_percent_of_the_mean_size": 4.9, "mean_absolute_difference_in_changes_between_members_as_percent_of_their_mean_size": 27.5}}}, {"quantity": "the path's highest free energy above the separate reactants at 25 °C, in kJ/mol", "methods_and_checks": ["Each cluster is a free molecule, whose name gives the bond that breaks after a dash, or as atoms 1 and 2 of its SMILES, and one step's rate isn't a film's etch rate. The functionals' values are def2-TZVPD single points by PySCF 2.15.1, in SMD water unless another continuum is named, on B3LYP-D4's structures, which a learned potential proposed, and with B3LYP-D4's vibrations. Any CCSD(T) is Psi4 1.11's DLPNO, with MP2's correction to the basis limit and ωB97M-V's solvation. The separate reactants are the cluster alone, and the etchant with its waters, each at 1 mol/L but for water, which is pure. Every method's barrier is along the path whose top is the lowest found by ωB97M-V, though it may start from a minimum beside that path, and every method's highest free energy is on that same path, which needn't be the lowest by the other methods. These calculations missed their check against measurements. ωB97M-V's barriers are 13 kJ/mol (17%) off on average for molecules in water, and order 49 of 53 clearly different pairs rightly, but its differences are about as far off as the measured ones are large. Against films' etch rates it's 27 kJ/mol (30%) off for Si, Ge and their compounds, and 44 (54%) too low for metals' oxides. It orders only 24 of 35 clear pairs of films rightly, and wrongly makes nitride faster than silica in dilute HF, and Ge slower than Si in H₂O₂.", "The etchant's parts start together, and the cost of bringing them together from a dilute bath is left out."], "members": [{"member": "Si(OH)₃–CH₂SiH₃", "ωB97M-V": 148.9, "PBE0-D3(BJ)": 143.8, "r²SCAN-D4": 138.2, "LC-ωPBE-D3(BJ)": 167.6, "ωB97M-V in C-PCM": 139.3}, {"member": "Si(OH)₂F–CH₂SiH₃", "ωB97M-V": 160.5, "PBE0-D3(BJ)": 153.8, "r²SCAN-D4": 149.6, "LC-ωPBE-D3(BJ)": 178.7, "ωB97M-V in C-PCM": 149.5}, {"member": "Si(OH)F₂–CH₂SiH₃", "ωB97M-V": 147.6, "PBE0-D3(BJ)": 146.7, "r²SCAN-D4": 132.1, "LC-ωPBE-D3(BJ)": 155.8, "ωB97M-V in C-PCM": 141.6}, {"member": "SiF₃–CH₂SiH₃", "ωB97M-V": 124.2, "PBE0-D3(BJ)": 124.6, "r²SCAN-D4": 109.5, "LC-ωPBE-D3(BJ)": 130.6, "ωB97M-V in C-PCM": 120.8}], "agreement": {"margin": 4.0, "all methods": {"on_each_member's_sign": {"agree": 4, "disagree": 0}, "on_each_pair's_order": {"agree": 5, "disagree": 0, "too_close_to_tell": 1}}, "PBE0-D3(BJ) against ωB97M-V": {"on_each_member's_sign": {"agree": 4, "disagree": 0}, "on_each_pair's_order": {"agree": 5, "disagree": 0, "too_close_to_tell": 1}, "mean_difference": -3.07, "mean_absolute_difference_as_percent_of_the_mean_size": 2.3, "mean_absolute_difference_in_changes_between_members_as_percent_of_their_mean_size": 23.1}, "r²SCAN-D4 against ωB97M-V": {"on_each_member's_sign": {"agree": 4, "disagree": 0}, "on_each_pair's_order": {"agree": 5, "disagree": 0, "too_close_to_tell": 1}, "mean_difference": -13.0, "mean_absolute_difference_as_percent_of_the_mean_size": 8.9, "mean_absolute_difference_in_changes_between_members_as_percent_of_their_mean_size": 16.5}, "LC-ωPBE-D3(BJ) against ωB97M-V": {"on_each_member's_sign": {"agree": 4, "disagree": 0}, "on_each_pair's_order": {"agree": 5, "disagree": 0, "too_close_to_tell": 1}, "mean_difference": 12.9, "mean_absolute_difference_as_percent_of_the_mean_size": 8.9, "mean_absolute_difference_in_changes_between_members_as_percent_of_their_mean_size": 42.6}, "ωB97M-V in C-PCM against ωB97M-V": {"on_each_member's_sign": {"agree": 4, "disagree": 0}, "on_each_pair's_order": {"agree": 5, "disagree": 0, "too_close_to_tell": 1}, "mean_difference": -7.5, "mean_absolute_difference_as_percent_of_the_mean_size": 5.2, "mean_absolute_difference_in_changes_between_members_as_percent_of_their_mean_size": 24.0}}}]}